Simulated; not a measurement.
{"property": "local vibrational modes of a defect", "host": "β-Si₃N₄", "formula": "Si3N4", "defect": "Mg on a site of Si", "symbol": "Mg_Si", "charge": "-2", "space_group_of_the_host": "P6_3/m", "series": ["Local modes of an atom on a site of Si in β-Si₃N₄", "Local modes of Mg_Si in β-Si₃N₄, by charge", "Local modes of Mg_Si(-2) across hosts"], "method": "Every value is calculated by DFT, and not measured, in the plane-wave PAW program VASP 6.6.1, and is in the meta-GGA r²SCAN unless it's under another method's name. The cell has 84 sites, on the lattice of r²SCAN in our DFT code, with one mean-value k-point, a cutoff of 500 eV and the PAW files Mg, N_GW_new and Si. Its charge has a uniform background, and its forces no correction for that. Each run began with a rough one in PBEsol, from neutral atoms, whose mismatch in charge can set off a BRMIX warning there. The form and spin that it starts from were the lowest at this charge in HSE06, in a search of many sites, shapes and spins in our DFT code, on an earlier build, in which this charge is stable for some Fermi levels. That leaves out states whose carrier spreads into the host's bands. Such a search misses a lower form in about 4% of cases. r²SCAN relaxed that start, and moved the light atom (Mg#1) by ±0.02 Å along three axes. The other force constants began as the perfect supercell's in r²SCAN, with guessed springs for new bonds. Those that a local mode needs were then calculated, by further moves along it, until at least 95% of it lay along calculated moves. That analysis is by our own code. To compare methods, the screened hybrid HSE06 and the GGAs PBEsol and RPBE were each set to relax the defect in that cell, and to move it there along the highest of those modes, up to three (only the highest of a degenerate set), allowing for a small change in their shape. All keep that one lattice. Each method's own would change its values. There is no dispersion term, spin–orbit coupling, temperature or zero-point expansion of the lattice.", "lab_check": "For modes of heavier atoms, r²SCAN passed a check against 45 measured lines in semiconductors, with none in an oxide. It found no mode for one. Its harmonic values of the rest were 2.0% off on average and 9% at worst, and its changes between defects in one host were 8% off, with the right sign in 269 of the 270 that were over 3%. HSE06 was about 2% off, and PBEsol and RPBE 3 to 4% too low. Over both H and heavier atoms, 45 isotope shifts were 4.6% off. Most of the measured lines were read in abstracts, reviews and tables, and no mode in a gap of the host's bands was among them.", "known_error": "In 95 defects in oxides, nitrides and other crystals with wide gaps, a cell of about twice this size changed local modes by 0.5% on average and 2.6% at most, but for one that relaxed otherwise. A 2×2×2 k-mesh changed those of about 120 defects by 0.2% on average and 3% at most. Harder PAW files at 950 eV changed 115 defects' modes by 0.5% on average and 7% at most. Moving every atom changed three defects' by at most 0.2%. A mode near a band's edge can count as local in one cell and not in another, and one can be missed if it's weakly localised, above all in a gap, or if it lies mostly on a displaced neighbour. Under 1,000 cm⁻¹ HSE06's values, which come from its forces, are now and then rough. ", "definitions": "A local mode here lies outside the perfect crystal's phonon bands (over 1% above their top, or in a gap and 2.5% clear of them), and has at least 30% of its kinetic energy on the light atoms and their neighbours. The defect's other atoms may have modes of their own, which are given apart, and only where they were calculated and lie over 2% above the bands. The point group is that of the atoms within about 3 Å of the defect, to 0.05 Å. Modes that it makes degenerate are given as one, at their mean, since the cell's shape and its k-points can split them, and can lower the point group too. Wavenumbers are harmonic unless they're called anharmonic, and are for each element's commonest isotope. Whether a mode shows in infrared absorption or Raman scattering isn't calculated. A light atom's force constants and own wavenumbers are with every other atom held, along its three principal axes, and aren't lines of a spectrum. Its quartiles are those of the wavenumbers among which its kinetic energy along that axis is shared once all atoms move. Inside the host's bands these are rough, since they rest mostly on the perfect crystal's force constants, and are no sharp lines. A small v is a vacancy.", "structure_in_r²SCAN": {"shape": "One Mg lies on a 4-fold site of Si, with 4 N at 1.94 Å.", "point_group": "Cs", "atoms_Å": {"Mg#1": "0.000 0.000 0.000", "N#2": "-0.035 1.017 -1.648", "N#3": "-0.018 1.014 1.651", "N#4": "1.508 -1.221 -0.008", "N#5": "-1.554 -1.169 0.006", "Si#6": "1.175 -2.830 0.005", "Si#7": "2.960 -0.450 0.000"}, "largest_force_left_eV/Å": 0.005}, "electrons_in_r²SCAN": {"net_spin_μB": 0, "least_gap_within_one_spin_at_the_k_point_eV": 5.14, "energies_of_other_net_spins_above_it_unrelaxed_eV": {"2 μB": 5.32}}, "top_of_the_host's_phonon_bands_in_r²SCAN": "1121 cm⁻¹, from the force constants of a perfect cell of 168 sites. Those lack the long-range field of the longest longitudinal optical waves, which may lie higher, or in a gap. Without that field a gap among the optical bands can also close, and a mode in it then isn't listed.", "local_modes": [{"r²SCAN_wavenumber_cm⁻¹": 1215, "degeneracy": 1, "lies": "8% above the host's phonon bands", "motion": "It's mostly a motion of other atoms, with under a tenth of its kinetic energy on Mg#1.", "shares_of_its_kinetic_energy": {"N#2": 0.41, "N#3": 0.32}, "moves_for_a_longest_of_1": {"N#2": "-0.05 0.89 0.45", "N#3": "-0.05 0.79 -0.40", "N#4": "0.11 0.12 0.00", "N#5": "-0.02 0.00 0.06", "Si#7": "-0.04 -0.05 0.01"}, "changes_of_bonds_with_those_moves": {"Mg#1–N#2": 0.1}, "by_method_cm⁻¹": {"r²SCAN": 1215, "HSE06": 1219, "PBEsol": 1199, "RPBE": 1208}, "methods'_range_as_%_of_their_mean": 1.7}, {"r²SCAN_wavenumber_cm⁻¹": 1199, "degeneracy": 1, "lies": "7% above the host's phonon bands", "motion": "It's mostly a motion of other atoms, with under a tenth of its kinetic energy on Mg#1.", "shares_of_its_kinetic_energy": {"N#3": 0.38, "N#2": 0.31, "N#5": 0.04}, "moves_for_a_longest_of_1": {"N#2": "0.05 -0.81 -0.39", "N#3": "-0.05 0.90 -0.43", "N#4": "0.10 0.12 -0.04", "N#5": "0.01 0.00 -0.33"}, "by_method_cm⁻¹": {"r²SCAN": 1199, "HSE06": 1204, "PBEsol": 1183, "RPBE": 1192}, "methods'_range_as_%_of_their_mean": 1.8}, {"r²SCAN_wavenumber_cm⁻¹": 1187, "degeneracy": 1, "lies": "6% above the host's phonon bands, but so near them that the longest longitudinal optical waves, which the cell lacks, may reach it", "motion": "It's mostly a motion of other atoms, with under a tenth of its kinetic energy on Mg#1.", "shares_of_its_kinetic_energy": {"N#4": 0.7, "Si#6": 0.09, "Si#7": 0.08, "N#3": 0.03}, "moves_for_a_longest_of_1": {"N#3": "-0.03 0.17 -0.07", "N#4": "-0.59 -0.81 0.00", "Si#6": "0.07 0.24 0.00", "Si#7": "0.20 0.12 0.00"}, "isotopes_in_r²SCAN": [{"change": "¹⁵N in place of ¹⁴N at N#4", "wavenumber_cm⁻¹": 1159, "shift_cm⁻¹": -28.0}], "by_method_cm⁻¹": {"r²SCAN": 1187, "HSE06": 1193, "PBEsol": 1175, "RPBE": 1181}, "methods'_range_as_%_of_their_mean": 1.5}], "light_atoms_in_r²SCAN": [{"atom": "Mg#1", "neighbours_Å": {"N#2": 1.937, "N#3": 1.938, "N#4": 1.941, "N#5": 1.945}, "principal_axes": [{"axis": "0.01 -0.01 1.00", "force_constant_eV/Å²": 21.4, "own_wavenumber_cm⁻¹": 493, "quartiles_cm⁻¹": [290, 430, 630]}, {"axis": "-0.13 0.99 0.01", "force_constant_eV/Å²": 18.2, "own_wavenumber_cm⁻¹": 454, "quartiles_cm⁻¹": [250, 360, 570]}, {"axis": "0.99 0.13 -0.01", "force_constant_eV/Å²": 15.7, "own_wavenumber_cm⁻¹": 422, "quartiles_cm⁻¹": [240, 330, 540]}]}], "bonds_by_method_Å": {"mean from Mg#1 to N#2, N#3, N#4 and N#5": {"r²SCAN": 1.94, "HSE06": 1.943, "PBEsol": 1.938, "RPBE": 1.937}}, "host_crystal": {"primitive_cell_Å": ["0.0000 0.0000 -2.9061", "3.8027 -6.5865 0.0000", "-7.6055 0.0000 0.0000"], "supercell_matrices": {"84 sites": [[2, 1, 0], [2, -1, -1], [-2, 0, -1]]}}, "run_times": ["r²SCAN relaxation, force constants and local modes, in VASP, in the small cell (84 atoms): 3,755 s on 16 vCPUs (AMD EPYC).", "HSE06 relaxation and displacements, in VASP, in the small cell (84 atoms): 1,833 s on 16 vCPUs (AMD EPYC).", "PBEsol relaxation and displacements, in VASP, in the small cell (84 atoms): 286 s on 16 vCPUs (AMD EPYC).", "RPBE relaxation and displacements, in VASP, in the small cell (84 atoms): 249 s on 16 vCPUs (Intel Xeon).", "r²SCAN single point at another spin, in VASP, in the small cell (84 atoms): 162 s on 16 vCPUs (AMD EPYC)."]}